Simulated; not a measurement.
{"property": "binding of a point defect to a dislocation", "host": "W", "host_structure": "bcc", "dislocation": "⟨100⟩ edge dislocation", "burgers_vector": "⟨100⟩, 3.15 Å long", "line": "⟨011⟩", "glide_plane": "{011}", "defect": "interstitial B", "series": ["Interstitials at the ⟨100⟩ edge dislocation in W, by defect", "Interstitial B at the dislocations of W, by dislocation", "Interstitial B at the ⟨100⟩ edge dislocation in bcc elements, by host"], "definition": "The defect's energy in the perfect crystal less that at its best place found at the core, each over the same cell without it, so that a positive value means attraction. The defect is defined by the atoms added and removed, and may take any shape.", "cell": "A periodic cell of 588 atoms, 8.9 Å long along the line, has two straight dislocations of opposite sign. Each lies 20 Å from the nearest other, and the cell was strained to cancel its mean normal stresses across the line, which leaves shear stresses of up to 0.7 GPa. One dislocation takes the defect.", "method": "Plane-wave PAW DFT in our DFT code, at 0 K, with no vibrations or spin–orbit coupling. Every run has a cutoff of 330 eV (the middle of its fade, and below the program's default for many elements), with our DFT code's larger frozen core for W, and Gaussian smearing of 0.25 eV. PBEsol relaxed the structures, at its own lattice. The values in r²SCAN and RPBE are single points on those, scaled to each one's own volume. Each supercell's energy follows our DFT code's search for lower electronic states, magnetic ones included. The reference is a perfect supercell of 252 atoms with the same length along the line. Forces are under 0.02 eV/Å, with the atoms over 11 Å across the line from the defect held, on a 1×1×2 k-mesh that is shifted by a quarter step. Half-shifted meshes of 2×2×7 and 3×3×7 in the two cells, run from the same moments with no new search, change PBEsol's binding by -0.02 eV, which is added to each method's value. They also decide between places within 0.08 eV.", "search": "At the core the learned potential PET-MAD made 88 relaxations, from unlike hollows and other places and from random leaps. DFT relaxed 3 structures: the lowest of those. The perfect crystal was searched likewise, with 1 in DFT.", "known_errors": "This kind of calculation narrowly missed its check against measurements. r²SCAN gave 9 of 13 bindings within a factor of 1.5 (median error 18%), while H in Al, N in Fe, O in Ta and Ag in Al were 36 to 70% too weak. Differences between like cases had 13 of 16 signs right, but a median error of 53%, where 50% was allowed. That covers only the hosts Al, Fe, Ni, Cu, Ag, Ta and W. In a test with embedded-atom potentials, this cell bound a vacancy 3% more strongly in W and 0% more strongly in Fe than a cell over twice as wide. In 5 DFT repeats, a line at least half as long again changed the binding by 0.015 eV (3%) on average. In 11 random cases, a search twice as wide and from another seed changed none by over 0.03 eV (3%). On nine bindings in Al, Cu, Mo and W, eight of them in smaller cells, r²SCAN in VASP differed by 0.012 eV (2%) on average, and by at most 0.035 eV (9%). On 27 in Al, Nb and Ta it differed by 0.029 eV (4%) on average, and most for Fe, whose moments differed too: by 0.12 eV (14%) in Ta, and by 0.23 eV in Nb, where our DFT code found no binding. In 58 tests of r²SCAN, PBEsol and RPBE on small cells, these settings gave forces within 0.5% of those at 600 eV with the default cores.", "binding_energy_eV": {"PBEsol": 3.9, "r²SCAN": 4.0, "RPBE": 3.61}, "agreement": "All find attraction. They span 0.39 eV, or 10% of their mean size.", "by_place": {"about": "PBEsol's binding at each unlike place that it relaxed, on the relaxations' mesh, plus the finer meshes' change of the best place's binding. So the other rows can be 0.1 eV off.", "columns": ["x from the core's middle (Å)", "y", "the clean site's volume (% over the crystal's)", "nearest atoms", "binding (eV)"], "rows": [[0.8, 0.6, 12.7, "7 W at 2.31–2.46 Å", 3.9], [0.8, 0.6, 10.9, "8 W at 2.33–2.75 Å", 3.84]]}, "structures_in_PBEsol": {"about": "Of the main states. Atoms are given in Å from the guest, with z along the line, and at the core y normal to {011}. The crystal's nearest neighbours are 2.73 Å apart. An interstitial's clean site is the six nearest atoms of the clean cell. A Löwdin charge depends on its basis, and suits only a comparison of the two places.", "clean_core": {"atoms_unlike_the_crystal's_by_common_neighbour_analysis_in_4.46_ang_of_line": {"other": 10}}, "at_the_core": {"ang_from_the_core's_middle": 1.0, "side": "on the glide plane", "clean_site's_Voronoi_volume_percent_over_the_crystal's": 12.7, "nearest_atoms": "7 W at 2.31–2.46 Å", "host_atoms_that_moved_over_0.3_bonds": 0, "Lowdin_charge_e": -0.88, "moment_added_to_the_cell_muB": 0.0, "atoms": ["B 0.00 0.00 0.00", "W 1.38 -1.85 -0.02", "W -0.18 2.32 -0.01", "W -2.29 0.53 -0.02", "W -1.42 -1.90 -0.02", "W 2.34 0.55 -0.01", "W 0.66 0.53 2.30", "W 0.66 0.53 -2.31", "W -0.04 -1.96 2.21", "W -0.04 -1.96 -2.26", "W -1.80 2.57 2.22", "W -1.80 2.57 -2.25", "W 2.83 -1.72 2.21", "W -2.83 -1.73 2.21", "W 2.83 -1.72 -2.25", "W -2.83 -1.73 -2.25", "W 2.04 2.69 2.21", "W 2.03 2.69 -2.24"]}, "in_the_perfect_crystal": {"nearest_atoms": "6 W at 1.97–2.20 Å", "host_atoms_that_moved_over_0.3_bonds": 0, "Lowdin_charge_e": -0.84, "moment_added_to_the_cell_muB": 0.0, "atoms": ["B 0.00 0.00 0.00", "W 0.00 1.39 -1.40", "W 0.00 -1.39 1.40", "W 1.56 -1.10 -1.09", "W -1.56 1.10 1.09", "W -1.56 -1.10 -1.09", "W 1.56 1.10 1.09", "W 0.00 -1.11 -3.33", "W 0.00 1.11 3.33", "W 0.00 -3.37 -1.08", "W 0.00 3.37 1.08", "W -3.15 1.13 -1.14", "W 3.15 -1.13 1.14", "W -3.15 -1.14 1.14", "W 3.16 1.14 -1.14", "W -1.62 1.13 -3.41", "W 1.62 1.14 -3.41", "W 1.62 -1.13 3.41", "W -1.62 -1.14 3.41", "W -1.61 3.42 -1.14", "W 1.62 -3.42 1.14", "W 1.62 3.42 -1.14", "W -1.61 -3.42 1.14"]}}, "run_times": ["PBEsol relaxation of the host alone in the dipole's cell, with a search for lower electronic states, in our DFT code (588 atoms): 131 s on one H200.", "a search of a defect's sites and shapes, with the learned potential PET-MAD, 2 runs (252 to 588 atoms): 304 to 353 s each on 16 vCPUs (AMD EPYC).", "PBEsol relaxation of the defect in the dipole's cell, with a search for lower electronic states, in our DFT code, 3 runs (589 atoms): 115 to 127 s each on one H100.", "PBEsol relaxation of the host after the guest has left, in the dipole's cell, with a search for lower electronic states, in our DFT code (588 atoms): 128 s on one H100.", "PBEsol single point of the host alone in the dipole's cell, on a finer mesh, in our DFT code (588 atoms): 66 s on one H200.", "PBEsol single point of the defect in the dipole's cell, on a finer mesh, in our DFT code, 2 runs (589 atoms): 66 s each on one H100.", "r²SCAN single point of the defect in the dipole's cell, with a search for lower electronic states, in our DFT code (589 atoms): 178 s on one H100.", "r²SCAN single point of the host alone in the dipole's cell, with a search for lower electronic states, in our DFT code (588 atoms): 182 s on one H200.", "RPBE single point of the defect in the dipole's cell, with a search for lower electronic states, in our DFT code (589 atoms): 101 s on one H100.", "RPBE single point of the host alone in the dipole's cell, with a search for lower electronic states, in our DFT code (588 atoms): 100 s on one H200.", "PBEsol relaxation of the host alone in the perfect supercell, with a search for lower electronic states, in our DFT code (252 atoms): 553 s on 16 vCPUs (AMD EPYC).", "PBEsol relaxation of the defect in the perfect supercell, with a search for lower electronic states, in our DFT code (253 atoms): 26 s on one H100.", "PBEsol single point of the host alone in the perfect supercell, on a finer mesh, in our DFT code (252 atoms): 38 s on one H200.", "PBEsol single point of the defect in the perfect supercell, on a finer mesh, in our DFT code (253 atoms): 29 s on one H100.", "r²SCAN single point of the defect in the perfect supercell, with a search for lower electronic states, in our DFT code (253 atoms): 37 s on one H100.", "r²SCAN single point of the host alone in the perfect supercell, with a search for lower electronic states, in our DFT code (252 atoms): 1,137 s on 16 vCPUs (AMD EPYC).", "RPBE single point of the defect in the perfect supercell, with a search for lower electronic states, in our DFT code (253 atoms): 24 s on one H100.", "RPBE single point of the host alone in the perfect supercell, with a search for lower electronic states, in our DFT code (252 atoms): 642 s on 16 vCPUs (AMD EPYC)."]}